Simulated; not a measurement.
{"series": "Competing phases: perovskite ATiO₃ with 1 Ca for A and 1 Zr for Ti in 8 formula units, with its cations in a quasi-random order, stress-free", "what_changes": "A", "about": "These values are gathered from the members' own records, and the series may have further members that aren't given here. A pair of members is compared in the methods that have both. The methods disagree on it if two put it in opposite orders, each by more than any stated margin, and it's otherwise too close to tell if one is within that margin. Signs are counted likewise. A percentage is null where the mean size is within the margin. Agreement between methods doesn't show that they're right.", "quantities": [{"quantity": "its energy over the compounds into which it could split, in meV per formula unit", "methods_and_checks": ["DFT in VASP at 0 K, in small ordered cells, from structures that the learned potential PET-MAD proposed. Each functional has its own relaxations, but for HSE06, which is on the r²SCAN+rVV10 structures. For such cells it has no check against measurements. A doped cell is one arrangement in one shape of cell, either of which can decide the sign of a change."], "members": [{"member": "Ba", "r²SCAN+rVV10": 52.6, "PBEsol": 54.2, "LDA": 70.3, "HSE06": 36.6}, {"member": "Sr", "r²SCAN+rVV10": 76.9, "PBEsol": 67.1, "LDA": 78.1, "HSE06": 69.9}], "agreement": {"margin": 1.5, "all methods": {"on_each_member's_sign": {"agree": 2, "disagree": 0}, "on_each_pair's_order": {"agree": 1, "disagree": 0}}, "PBEsol against r²SCAN+rVV10": {"on_each_member's_sign": {"agree": 2, "disagree": 0}, "on_each_pair's_order": {"agree": 1, "disagree": 0}, "mean_difference": -4.1, "mean_absolute_difference_as_percent_of_the_mean_size": 8.8, "mean_absolute_difference_in_changes_between_members_as_percent_of_their_mean_size": 46.9}, "LDA against r²SCAN+rVV10": {"on_each_member's_sign": {"agree": 2, "disagree": 0}, "on_each_pair's_order": {"agree": 1, "disagree": 0}, "mean_difference": 9.45, "mean_absolute_difference_as_percent_of_the_mean_size": 14.6, "mean_absolute_difference_in_changes_between_members_as_percent_of_their_mean_size": 67.9}, "HSE06 against r²SCAN+rVV10": {"on_each_member's_sign": {"agree": 2, "disagree": 0}, "on_each_pair's_order": {"agree": 1, "disagree": 0}, "mean_difference": -11.5, "mean_absolute_difference_as_percent_of_the_mean_size": 17.8, "mean_absolute_difference_in_changes_between_members_as_percent_of_their_mean_size": 37.0}}}]}